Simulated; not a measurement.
{"subject": "a clean grain boundary", "material": "RuAl (CsCl type)", "boundary": "Σ13 (510)[001] symmetric tilt boundary", "method": "Plane-wave PAW DFT in our DFT code, at 0 K, without vibrations or spin–orbit coupling. The cell is a periodic bicrystal of 84 atoms, with two equivalent boundaries about 12 Å apart. r²SCAN relaxed its atoms (to 0.01 eV/Å, from a shaken start in place of the program's test for saddles) and its third vector, with the other two held at r²SCAN's bulk lattice. The boundary's energy is the bicrystal's excess over the perfect crystal, on the same k-points in the plane. The work of separation is the energy to part one boundary into two faces in the same repeat, so it has no plastic work and no larger reconstruction. The faces are as the cut leaves them, and may keep part of the boundary. r²SCAN relaxed the faces on a coarser mesh, and their energy is on the bicrystal's. The values in PBEsol and RPBE are single points on r²SCAN's structures, scaled evenly to each method's own bulk volume. The bicrystal's mesh has 80 k-points, a Gaussian smearing of 0.15 eV is extrapolated to none, and the smooth cutoff's middle is 450 eV in r²SCAN, 450 eV in PBEsol and 450 eV in RPBE. The search for lower electronic states was on for these energies.", "search": "Potentials only proposed the structures. 375 trials, many with annealing, varied the grains' slide and the boundary's number of atoms, in repeats of up to 2 coincidence cells, at the crystal's own composition. Most ran on the learned potential NEP89, and the learned potential PET-MAD ranked the best. The first two searches, which were independent, ended on the same energy. r²SCAN relaxed 4 candidates, and this is the lowest that ended soundly, or the simplest within 0.003 J/m² plus 0.7% of it. The cut is the weakest that the potential found among 75 flat and wavy ones, with the two weakest compared in r²SCAN.", "lab_check": "Our energies of conducting compounds' boundaries have no lab check, as we found no usable measurement.", "our_tests": "These are of samples from all our crystals. Of 62 boundaries searched again, about three times as long and from other seeds, 4 fell by 3 to 5% in energy and no other by over 1%. In 30, grains 1.7 times as thick changed the energy by 1.3% on average (at most 6.5%), and the excess volume by 0.03 Å (10% of its mean). Relaxing 13 again, with no symmetry and the program's own tolerances and test for saddles, left 12 within 0.5%, while one grain of the other transformed. On six, VASP's r²SCAN was within 3% of our DFT code's in the work of separation, and in the energy within 4%, or 0.003 J/m² for a twin of 0.02.", "doubts": ["Its work of separation is an upper bound, as a larger repeat or a further search may find a weaker cut."], "geometry": {"relation": "The upper grain is the lower one turned by 180° about the boundary's normal.", "disorientation_deg": 22.6, "lower_grain's_directions": {"x": "[001]", "y": "[1-50]"}, "r²SCAN_lattice_constants_A": [2.983, 2.983, 2.983], "in_series": ["symmetric tilt about [001], at 22.6° (the tilt angle, which is 0° on (100))"]}, "boundary_energy_J_m2": {"r²SCAN": 1.439, "PBEsol": 1.444, "RPBE": 1.285}, "work_of_separation_J_m2": {"r²SCAN": 3.94, "PBEsol": 4.32, "RPBE": 3.47}, "agreement": "The methods agree on the sign of the boundary's energy, and span 11% of r²SCAN's value. The methods agree on the sign of the work of separation, and span 22% of r²SCAN's value.", "r²SCAN_form": {"about": "A bond joins unlike atoms within 3.23 Å, so any between like atoms go uncounted. An atom is disturbed if its nearest shells, of twelve or more atoms, lie, as a root mean square, over a tenth of the shortest bond from their places in either grain. A hole's radius is the distance from its middle to the nearest nucleus. Counts are for one boundary.", "excess_volume_A3_per_A2": 0.2, "repeat_in_coincidence_cells": 1, "repeat's_area_A2": 45.4, "the_boundary's_plane_is": "a mirror", "disturbed_atoms_per_nm2": 35.3, "net_bonds_missing_per_nm2": 8.8, "bonds_cut_in_separation_per_nm2": 35.3, "shortest_distances_A": {"bicrystal": {"Al–Al": 2.63, "Al–Ru": 2.48, "Ru–Ru": 2.33}, "bulk": {"Al–Al": 2.98, "Al–Ru": 2.58, "Ru–Ru": 2.98}}, "roomiest_hole's_radius_A": {"bicrystal": 2.21, "bulk": 1.67}}, "r²SCAN_sites": {"about": "The 12 most disturbed of the boundary's unlike sites, and then the bulk's.", "columns": ["element", "height_over_the_boundary_A", "in_each_repeat", "bonds", "shortest_bond_A", "mean_bond_A", "voronoi_volume_A3", "bader_charge_e", "moment_muB"], "rows": [["Al", 1.32, 2, 6, 2.48, 2.49, 13.6, 2.04, 0.0], ["Ru", 1.17, 2, 6, 2.54, 2.59, 13.9, -1.49, 0.11], ["Al", 0.0, 1, 8, 2.48, 2.55, 12.8, 2.14, 0.0], ["Al", 0.0, 1, 8, 2.68, 2.72, 15.7, 1.77, 0.0], ["Ru", 0.0, 1, 8, 2.66, 2.68, 15.1, -1.66, 0.22], ["Ru", 0.0, 1, 8, 2.52, 2.53, 12.7, -2.71, 0.03], ["Ru", 2.02, 2, 8, 2.48, 2.63, 14.3, -2.03, 0.0], ["Al", 1.94, 2, 8, 2.53, 2.62, 14.0, 1.99, 0.0], ["Al", 1.52, 2, 8, 2.54, 2.61, 13.5, 2.07, 0.0], ["Ru", 1.53, 2, 8, 2.48, 2.59, 13.3, -2.17, 0.0], ["Al", 2.79, 2, 8, 2.51, 2.58, 13.1, 2.12, 0.0], ["Ru", 2.89, 2, 8, 2.48, 2.56, 12.9, -2.25, 0.0], ["Ru", "bulk", null, 8, 2.58, 2.58, 13.3, -2.12, 0.0], ["Al", "bulk", null, 8, 2.58, 2.58, 13.3, 2.12, 0.0]]}, "r²SCAN_other_forms": [{"repeat_in_coincidence_cells": 2, "boundary_energy_J_m2": 1.491, "excess_volume_A3_per_A2": 0.25}, {"repeat_in_coincidence_cells": 1, "boundary_energy_J_m2": 1.517, "excess_volume_A3_per_A2": 0.19}], "r²SCAN_structure": {"about": "The relaxed bicrystal, in Cartesian Å. One boundary lies at z = 12.49, and the other at about 0.", "cell": [[2.983, 0.0, 0.0], [0.0, 15.211, 0.0], [0.0, 0.0, 24.98]], "atoms": ["Al 0.00 1.77 0.00", "Al 0.00 14.09 0.00", "Ru 1.49 9.58 0.00", "Ru 1.49 6.55 0.00", "Ru 1.49 3.58 1.17", "Al 0.00 11.11 1.32", "Al 0.00 8.20 1.52", "Ru 1.49 0.51 1.53", "Al 0.00 5.49 1.94", "Ru 1.49 12.97 2.02", "Al 0.00 2.20 2.79", "Ru 1.49 9.92 2.89", "Ru 1.49 7.04 3.27", "Al 0.00 14.62 3.35", "Ru 1.49 4.12 3.78", "Al 0.00 11.75 3.93", "Ru 1.49 1.16 4.52", "Al 0.00 8.75 4.56", "Al 0.00 5.86 5.02", "Ru 1.49 13.45 5.09", "Al 0.00 2.94 5.61", "Ru 1.49 10.54 5.72", "Al 0.00 0.00 6.25", "Ru 1.49 7.61 6.25", "Ru 1.49 4.67 6.77", "Al 0.00 12.27 6.88", "Ru 1.49 1.76 7.40", "Al 0.00 9.35 7.47", "Al 0.00 6.46 7.93", "Ru 1.49 14.05 7.97", "Al 0.00 3.46 8.56", "Ru 1.49 11.09 8.71", "Al 0.00 0.59 9.14", "Ru 1.49 8.17 9.22", "Ru 1.49 5.29 9.60", "Al 0.00 13.01 9.70", "Ru 1.49 2.24 10.47", "Al 0.00 9.72 10.55", "Ru 1.49 14.70 10.96", "Al 0.00 7.01 10.97", "Al 0.00 4.10 11.17", "Ru 1.49 11.63 11.32", "Al 0.00 13.44 12.49", "Al 0.00 1.12 12.49", "Ru 1.49 5.63 12.49", "Ru 1.49 8.67 12.49", "Ru 1.49 11.63 13.66", "Al 0.00 4.10 13.81", "Al 0.00 7.01 14.01", "Ru 1.49 14.70 14.02", "Al 0.00 9.72 14.43", "Ru 1.49 2.24 14.51", "Al 0.00 13.01 15.28", "Ru 1.49 5.29 15.38", "Ru 1.49 8.17 15.76", "Al 0.00 0.59 15.84", "Ru 1.49 11.09 16.27", "Al 0.00 3.46 16.42", "Ru 1.49 14.05 17.01", "Al 0.00 6.46 17.05", "Al 0.00 9.35 17.51", "Ru 1.49 1.76 17.58", "Al 0.00 12.27 18.10", "Ru 1.49 4.67 18.21", "Al 0.00 0.00 18.74", "Ru 1.49 7.61 18.74", "Ru 1.49 10.54 19.26", "Al 0.00 2.94 19.37", "Ru 1.49 13.45 19.89", "Al 0.00 5.86 19.96", "Al 0.00 8.75 20.42", "Ru 1.49 1.16 20.46", "Al 0.00 11.75 21.05", "Ru 1.49 4.12 21.20", "Al 0.00 14.62 21.63", "Ru 1.49 7.04 21.72", "Ru 1.49 9.92 22.09", "Al 0.00 2.20 22.19", "Ru 1.49 12.97 22.96", "Al 0.00 5.49 23.04", "Ru 1.49 0.51 23.45", "Al 0.00 8.20 23.46", "Al 0.00 11.11 23.66", "Ru 1.49 3.58 23.81"]}, "notes_on_the_results": {"doubts": ["In r²SCAN the bicrystal is spin-polarised.", "In r²SCAN and RPBE the cleaved cell is spin-polarised."]}, "run_times": ["search for the boundary's low forms, on the learned potential NEP89 (in LAMMPS) and the learned potential PET-MAD, 2 runs: 334 to 456 s each on 16 vCPUs (AMD EPYC).", "r²SCAN relaxation of the bulk, in our DFT code (2 atoms): 21 s on 16 vCPUs (AMD EPYC).", "r²SCAN relaxation of one form of the boundary, with single points of it and of the perfect crystal, in our DFT code, 3 runs (84 atoms): 204 to 326 s each on 16 vCPUs (AMD EPYC, Intel Xeon).", "r²SCAN relaxation of one form of the boundary, with single points of it and of the perfect crystal, in our DFT code (164 atoms): 263 s on 32 vCPUs (AMD EPYC).", "r²SCAN single points of the bicrystal and the perfect crystal, in our DFT code, 2 runs (84 atoms): 986 to 1,228 s each on 16 vCPUs (AMD EPYC, Intel Xeon).", "search for the weakest cut, on the learned potential PET-MAD (84 atoms): 79 s on 16 vCPUs (Intel Xeon).", "r²SCAN relaxation and single point of the cleaved cell, in our DFT code, 2 runs (84 atoms): 3,756 to 3,968 s each on 16 vCPUs (AMD EPYC).", "PBEsol relaxation of the bulk, in our DFT code (2 atoms): 11 s on 16 vCPUs (AMD EPYC).", "PBEsol single points of the bicrystal and the perfect crystal, in our DFT code (84 atoms): 175 s on 16 vCPUs (AMD EPYC).", "PBEsol single point of the cleaved cell, in our DFT code (84 atoms): 768 s on 16 vCPUs (AMD EPYC).", "RPBE relaxation of the bulk, in our DFT code (2 atoms): 16 s on 16 vCPUs (AMD EPYC).", "RPBE single points of the bicrystal and the perfect crystal, in our DFT code (84 atoms): 184 s on 16 vCPUs (AMD EPYC).", "RPBE single point of the cleaved cell, in our DFT code (84 atoms): 761 s on 16 vCPUs (AMD EPYC).", "r²SCAN single points of the bicrystal and the perfect crystal, in our DFT code (164 atoms): 2,947 s on 32 vCPUs (AMD EPYC)."]}